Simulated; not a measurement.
{"formula": "Cs2CmBr6", "space_group": "P-3m1", "property": "band gap", "method": {"name": "HSE06, without phonons or spin–orbit coupling", "program": "dft"}, "notes": ["HSE06 exaggerates a metal's splitting of the spins, and can make a half-metal of one that really has no such gap, or no moments.", "The calculation keeps the crystal's symmetry, so it could miss a gap that needs orbitals or charges to order, or atoms to pair.", "The remaining notes are on the crystal's structure and ground state.", "Nearly all the compounds of Cm from which the hull is built are copies of like elements' compounds, so a missing competing phase is likelier than usual.", "A partly filled 5f shell has several states in r²SCAN, and a calculation can end in one that is up to 0.1 eV per atom above the lowest, with another gap and another ranking of the magnetic orders.", "The ground state's moments on curium are the spins alone, without the orbital moments that spin–orbit coupling brings. The real moments on curium, and their order, may be quite different, or they may vanish."], "caution": "Some of these results are doubtful; see the notes after them.", "values": {"band_gap_eV": 0.0, "gap_of_one_spin_eV": 5.43}, "structure": {"cell": {"a": 7.638, "c": 6.398}, "sites": [["Cs", "2d", "1/3", "2/3", 0.2532], ["Cm", "1a", 0, 0, 0], ["Br", "6i", 0.1732, 0.8268, 0.7501]], "relaxed_in": "r²SCAN+rVV10", "starting_structure": "a guess, made by putting other elements into another crystal's structure, with its cell estimated from like compounds, by learned potentials and a fit to DFT's volumes"}, "ground_state": {"method": "r²SCAN+rVV10", "program": "dft", "energy_above_hull_meV_per_atom": 73, "band_gap_eV": 0.0, "band_gap_with_spin_orbit_eV": 0.0, "magnetic_order": "ferromagnetic"}, "notes_on_the_results": {"notes": ["It is a half-metal in HSE06: the minority spin has a gap of 5.43 eV, with the Fermi level about 0.2 eV above the gap's lower edge.", "In r²SCAN+rVV10 it is a half-metal too.", "The remaining notes are on the crystal's structure and ground state.", "r²SCAN puts the filled 5f levels of curium too high and the empty ones too low, which can close a gap, and then makes its magnetic order unreliable. Such salts are usually insulators, so the real crystal may well have a gap.", "r²SCAN+rVV10 can choose the wrong magnetic order in a metal."], "on_the_method": {"known_error": "In our tests HSE06 and r²SCAN disagreed on which magnets are half-metals, as on Co₂MnSi and Co₂FeSi, and we have no test of one spin's gap against measurement."}}, "run_times": {"this_property": ["HSE06 single point with band energies (9 atoms, 60 k-points, bands at 8 k-points, spin-polarised): 2.5 min on 16 vCPUs (AMD EPYC).", "HSE06 single point with band energies (9 atoms, 60 k-points, bands at 8 k-points, spin-polarised): 3.1 min on 32 vCPUs (Intel Xeon).", "PBEsol+U single point, 3 runs (9 atoms, 9 k-points, spin-polarised): 5 to 8 s each on 4 vCPUs (Intel Xeon), summing to 19 s.", "PBEsol+U search for the lowest filling of the orbitals (9 atoms, 9 k-points, spin-polarised, light settings): 4 s on 4 vCPUs (Intel Xeon).", "Together these used 2.3 vCPU-hours."]}}